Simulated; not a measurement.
{"material": "Pm-3m ScAl₃(100) on Fm-3m MgS(100)", "family": "metals on semiconductors and insulators", "design": {"substrate": "MgS", "film": "ScAl3", "fit": 1}, "method": "One abrupt interface between two stoichiometric slabs in vacuum, at 0 K, with the film strained to the substrate. Indices are on the axes of each space group's standard setting. Each crystal was relaxed beforehand in r²SCAN+rVV10 in VASP. The learned potential PET-MAD ranked its faces and endings, and with D3 chose the arrangement, and but for magnetic metals and some other magnets set the film's thinning and inner displacements and each slab's far face, which DFT holds as they are. r²SCAN+rVV10 in our DFT code (PAW, 480 eV, dipole correction) relaxed up to 6 Å on each side of the interface, and the same atoms of each slab alone, for up to three pairs of endings. The values are those of the pair with the highest work of separation less the cost of its two cuts, which is the potential's less what the bare slabs gain in DFT. Band edges are those of the unstrained bulk crystals in HSE06, plus any spin–orbit shift from r²SCAN in VASP, lined up by the atoms' potentials in each slab's middle, and followed to the interface along any field there.", "check_against_measurements": {"summary": "The barriers were compared with published measurements on 249 pairs, whatever face was measured and with a pair's two barriers related by its measured gap, and were 0.45 eV off for electrons and 0.53 for holes (root mean square), with the largest misses on wide gaps. Their differences between two substrates under one metal beat predicting none, though for electrons only narrowly without the gaps of over 5 eV, but those between two metals on one substrate didn't: they were 0.44 eV off against 0.38, though 70% of those measured at 0.2 eV or more had the right sign. The works were compared with those of 62 pairs, mostly from liquid drops on ceramics or glass and then raised by 28% (the median by which the solid metals' calculated surface energies exceed their liquids' measured surface tensions), and were 0.76 J/m² too high on average, most of all on nitrides, SiC and diamond, and their differences were worse than predicting none (1.04 against 0.54 J/m²). The dipole is unchecked. Where two metals' barriers were calculated to differ by 0.65 eV or more, the measured difference was typically a third of that, so a ranking of metals is the calculation's, and may not hold in real contacts. The 25 electron barriers that were calculated at 0.6 eV or less, with 1.5 eV or more for holes, were 0.5 eV too low on average. About a fifth of the library was added after this comparison: most of its magnets, ordered alloys and semimetals, every crystal of over 24 atoms, and those with Pr, Nd or a noble gas. Eleven electron barriers with those metals, seven of them Cr's, were then 0.77 eV off, or 0.43 without Cr on BN, which was 2.2 eV too low. Three more were stopped unfinished.", "properties": {"electron barrier": {"bar": "missed, with an error in a change of substrate of 0.63 eV, against a bar of 0.40 and 1.31 for predicting no change", "least_change_taken_as_resolved": "0.65 eV"}, "hole barrier": {"bar": "missed, with an error in a change of substrate of 0.80 eV, against a bar of 0.40 and 1.71 for predicting no change", "least_change_taken_as_resolved": "0.8 eV"}}, "failed": {"a barrier's change between two metals on one substrate": "an error of 0.44 eV, against a bar of 0.40 and 0.38 for predicting no change", "work of separation": "an error in a change of 1.04 J/m², against a bar of 0.45 and 0.54 for predicting no change"}}, "known_limit": "Against measurements of liquid metals on crystals with a gap, this method's works of separation did worse than predicting no change. They are those of ideal, clean faces, and can be many times the measured ones, above all on diamond, SiC and nitrides. Our DFT code often warns that a k-mesh, which is shifted off Γ, lacks the crystal's symmetry. For 107 bulk crystals with that warning, the HSE06 gaps were within 0.1 eV of VASP's. Its effect on the slabs is untested.", "warnings": ["Nothing tests how far the two crystals would react in time, or whether this interface could be grown. Other faces, endings or oxygen contents can give very different values."], "substrate": {"formula": "MgS", "space_group": "Fm-3m", "lattice_lengths_A": [5.18, 5.18, 5.18], "face": "(100)", "cells_in_the_ending": 1, "outer_planes_before_relaxing": "MgS, MgS at 2.6 Å", "on_the_relaxed_bare_face": "each element's outermost atom lies at a depth of 0.0 Å for S and 0.2 Å for Mg", "hse06_gap_eV": 3.83, "r2scan_rvv10_gap_without_spin_orbit_coupling_eV": 3.46, "spin_orbit_coupling_included": false, "bare_ionisation_energy_eV": 5.99, "bare_electron_affinity_eV": 2.16}, "film": {"formula": "ScAl3", "space_group": "Pm-3m", "lattice_lengths_A": [4.079, 4.079, 4.079], "face": "(100)", "cells_in_the_ending": 1, "outer_planes_before_relaxing": "ScAl, Al₂ at 2.0 Å", "on_the_relaxed_bare_face": "each element's outermost atom lies at a depth of 0.0 Å for Sc and 0.1 Å for Al", "note": "The lattice lengths are the unstrained crystal's, and the bare levels the strained film's.", "bare_work_function_eV": 3.74}, "fit": "4 cells of ScAl₃(100) on 5 of MgS(100), with [001] along [01-3], in 67.1 Å² and 118 atoms; the film is strained by +0.4% and +0.4% in the plane and −0.1% along its normal", "values": {"electron_barrier_eV": 1.0, "hole_barrier_eV": 2.84, "work_of_separation_J_per_m2": 0.59, "shortest_distance_across_A": 2.68, "interface_dipole_eV": 0.58}, "standard_errors": {}, "definitions": {"electron_barrier_eV": "The substrate's conduction edge less the Fermi level.", "hole_barrier_eV": "The Fermi level less the substrate's valence edge.", "work_of_separation_J_per_m2": "The energy to part the interface into two relaxed slabs, with the film still strained.", "shortest_distance_across_A": "The shortest distance between an atom of the substrate and one of the film.", "interface_dipole_eV": "How far joining raises the film's levels against the substrate's, from where a common vacuum level puts them."}, "search": ["the learned potential PET-MAD, with D3's dispersion, relaxed 32 placings of 2 pairs of endings, and has a work of separation of 0.77 J/m² for this one", "MgS ends, before relaxing and in one cell of its face, in MgS, MgS at 2.6 Å", "ScAl₃ ends, before relaxing and in one cell of its face, in ScAl, Al₂ at 2.0 Å"], "other_endings": ["in the same DFT with ScAl₃ ending in Al₂, ScAl at 2.0 Å, which ranks 0.03 J/m² behind: electron barrier 0.94 eV, hole barrier 2.90 eV, dipole +1.32 eV and work of separation 0.60 J/m², with a bare work function of 4.42 eV for ScAl₃ and Al–S nearest across (its joined cell's furthest atom, of Sc, moved 0.28 Å)"], "bonding": "shortest distance across 2.68 Å (Sc–S, the film's atom first); contacts within 1.17 times their covalent radii and 0.7 Å of both atoms' shortest: Sc–S 6.0 per nm² at 2.68–3.19 Å, Al–Mg 1.5 per nm² at 3.05 Å, Sc–Mg 7.5 per nm² at 3.16–3.31 Å", "structure": {"cell_A": [[3.663, 7.326, 0.0], [-7.326, 3.663, 0.0], [0.0, 0.0, 43.2]], "symbols": "Mg S Mg S Mg S Mg S Mg S Mg S Mg S Mg S Mg S Mg S Mg S Mg S Mg S Mg S Mg S Mg S Mg S Mg S Mg S Mg S Mg S Mg S Mg S Mg S Mg S Mg S Mg S Mg S Mg S Mg S Mg S Mg S Mg S Mg S Mg S Al Al Sc Al Al Al Sc Al Al Al Sc Al Al Al Sc Al Al Al Sc Al Al Al Sc Al Al Al Sc Al Al Al Sc Al Al Al Sc Al Al Al Sc Al Al Al Sc Al Al Al Sc Al", "substrate_atoms": 70, "positions_from_the_learned_potential_A": [[-0.0, 7.32, 7.53], [-1.83, 5.49, 7.35], [-1.83, 5.49, 9.96], [-3.66, 7.32, 10.04], [-3.66, 3.66, 12.6], [-1.83, 5.49, 12.6], [-1.83, 5.49, 15.19], [-0.0, 3.66, 15.19], [-3.66, 3.66, 17.78], [-1.83, 5.49, 17.78], [-1.77, 5.48, 20.34], [-3.66, 3.69, 20.41], [-3.64, 3.71, 22.98], [-1.72, 5.53, 23.03], [-3.67, 3.66, 7.53], [-1.83, 9.15, 7.35], [-1.83, 9.16, 9.96], [-3.66, 10.99, 10.04], [-3.66, 7.33, 12.6], [-1.83, 9.16, 12.6], [-1.83, 9.16, 15.19], [-0.0, 7.33, 15.19], [-3.66, 7.33, 17.78], [-1.83, 9.16, 17.78], [-1.83, 9.21, 20.35], [-3.66, 7.33, 20.32], [-3.56, 7.26, 22.68], [-1.96, 9.26, 23.08], [-3.67, 7.32, 7.53], [-5.5, 5.49, 7.35], [-5.49, 5.49, 9.96], [-0.0, 3.66, 10.04], [0.0, 0.0, 12.6], [-5.49, 5.49, 12.6], [-5.49, 5.49, 15.19], [-3.66, 3.66, 15.19], [0.0, 0.0, 17.78], [-5.49, 5.49, 17.78], [-5.51, 5.46, 20.36], [3.62, 7.32, 20.43], [3.46, 7.3, 22.96], [-5.44, 5.46, 23.13], [3.66, 7.32, 7.53], [1.83, 5.49, 7.35], [1.83, 5.49, 9.96], [-0.0, 7.32, 10.04], [-0.0, 3.66, 12.6], [1.83, 5.49, 12.6], [1.83, 5.49, 15.19], [-3.66, 7.33, 15.19], [-0.0, 3.66, 17.78], [1.83, 5.49, 17.78], [1.81, 5.49, 20.32], [0.03, 3.65, 20.43], [0.02, 3.57, 23.0], [1.86, 5.31, 23.33], [-0.0, 3.66, 7.53], [-1.83, 1.83, 7.35], [-1.83, 1.83, 9.96], [-3.66, 3.66, 10.04], [-0.0, 7.33, 12.6], [-1.83, 1.83, 12.6], [-1.83, 1.83, 15.19], [-0.0, 0.0, 15.19], [-0.0, 7.33, 17.78], [-1.83, 1.83, 17.78], [-1.84, 1.85, 20.31], [0.01, 7.33, 20.45], [-0.08, 7.48, 23.02], [-1.89, 1.87, 22.94], [-3.12, 9.28, 35.85], [-2.21, 6.54, 35.85], [-4.04, 7.45, 33.76], [-1.29, 8.37, 33.82], [-3.12, 9.29, 31.74], [-2.2, 6.54, 31.74], [-4.03, 7.46, 29.67], [-1.29, 8.37, 29.68], [-3.09, 9.3, 27.6], [-2.2, 6.53, 27.6], [-4.21, 7.48, 25.64], [-1.25, 8.3, 25.73], [-4.95, 5.62, 35.85], [-4.04, 2.88, 35.85], [-5.87, 3.79, 33.76], [-3.12, 4.71, 33.82], [-4.95, 5.62, 31.74], [-4.04, 2.87, 31.74], [-5.86, 3.78, 29.71], [-3.12, 4.71, 29.69], [-4.95, 5.6, 27.65], [-4.04, 2.84, 27.64], [-5.78, 3.81, 25.5], [-3.11, 4.66, 25.8], [0.54, 7.45, 35.85], [1.46, 4.71, 35.85], [-0.37, 5.62, 33.76], [2.37, 6.54, 33.82], [0.54, 7.45, 31.74], [1.46, 4.7, 31.74], [-0.38, 5.63, 29.71], [2.38, 6.54, 29.69], [0.57, 7.45, 27.64], [1.44, 4.75, 27.66], [-0.32, 5.6, 25.5], [2.47, 6.63, 25.75], [-1.29, 3.79, 35.85], [-0.37, 1.05, 35.85], [-2.21, 1.96, 33.76], [0.54, 2.88, 33.82], [-1.29, 3.79, 31.74], [-0.37, 1.04, 31.74], [-2.22, 1.96, 29.73], [0.54, 2.88, 29.69], [-1.33, 3.81, 27.68], [-0.36, 1.05, 27.67], [-2.19, 1.95, 25.53], [0.45, 2.9, 25.92]], "relaxed_positions_A": [[-0.0, 7.32, 7.53], [-1.83, 5.49, 7.35], [-1.83, 5.49, 9.96], [-3.66, 7.32, 10.04], [-3.66, 3.66, 12.6], [-1.83, 5.49, 12.6], [-1.83, 5.49, 15.19], [0.0, 3.66, 15.19], [-3.66, 3.66, 17.78], [-1.83, 5.49, 17.78], [-1.79, 5.48, 20.4], [-3.66, 3.69, 20.39], [-3.61, 3.74, 23.04], [-1.76, 5.56, 23.01], [-3.67, 3.66, 7.53], [-1.83, 9.15, 7.35], [-1.83, 9.16, 9.96], [-3.66, 10.99, 10.04], [-3.66, 7.33, 12.6], [-1.83, 9.16, 12.6], [-1.83, 9.16, 15.19], [0.0, 7.33, 15.19], [-3.66, 7.33, 17.78], [-1.83, 9.16, 17.78], [-1.84, 9.22, 20.4], [-3.67, 7.32, 20.29], [-3.62, 7.32, 22.67], [-1.95, 9.26, 22.98], [-3.67, 7.32, 7.53], [-5.5, 5.49, 7.35], [-5.49, 5.49, 9.96], [-0.0, 3.66, 10.04], [0.0, 0.0, 12.6], [-5.49, 5.49, 12.6], [-5.49, 5.49, 15.19], [-3.66, 3.66, 15.19], [0.0, 0.0, 17.78], [-5.49, 5.49, 17.78], [-5.52, 5.46, 20.42], [3.61, 7.33, 20.39], [3.46, 7.29, 23.0], [-5.45, 5.47, 23.06], [3.66, 7.32, 7.53], [1.83, 5.49, 7.35], [1.83, 5.49, 9.96], [-0.0, 7.32, 10.04], [0.0, 3.66, 12.6], [1.83, 5.49, 12.6], [1.83, 5.49, 15.19], [-3.66, 7.33, 15.19], [0.0, 3.66, 17.78], [1.83, 5.49, 17.78], [1.78, 5.49, 20.42], [-0.0, 3.64, 20.39], [0.01, 3.56, 23.04], [1.79, 5.37, 23.05], [-0.0, 3.66, 7.53], [-1.83, 1.83, 7.35], [-1.83, 1.83, 9.96], [-3.66, 3.66, 10.04], [0.0, 7.33, 12.6], [-1.83, 1.83, 12.6], [-1.83, 1.83, 15.19], [0.0, 0.0, 15.19], [0.0, 7.33, 17.78], [-1.83, 1.83, 17.78], [-1.86, 1.85, 20.35], [-0.02, 7.35, 20.4], [-0.1, 7.48, 23.03], [-1.9, 1.86, 22.95], [-3.05, 9.24, 35.97], [-2.13, 6.49, 35.98], [-3.96, 7.41, 33.88], [-1.21, 8.32, 33.94], [-3.05, 9.24, 31.86], [-2.13, 6.49, 31.86], [-3.96, 7.41, 29.76], [-1.21, 8.33, 29.81], [-3.02, 9.25, 27.74], [-2.11, 6.48, 27.74], [-4.04, 7.41, 25.82], [-1.16, 8.26, 25.87], [-4.88, 5.57, 35.97], [-3.96, 2.83, 35.98], [-5.79, 3.74, 33.88], [-3.04, 4.66, 33.94], [-4.88, 5.58, 31.86], [-3.96, 2.83, 31.86], [-5.79, 3.74, 29.81], [-3.05, 4.65, 29.81], [-4.9, 5.55, 27.76], [-3.96, 2.79, 27.76], [-5.73, 3.76, 25.59], [-3.06, 4.6, 25.94], [0.62, 7.41, 35.97], [1.53, 4.66, 35.98], [-0.3, 5.57, 33.88], [2.45, 6.49, 33.94], [0.62, 7.41, 31.86], [1.54, 4.66, 31.86], [-0.3, 5.58, 29.81], [2.44, 6.5, 29.81], [0.64, 7.41, 27.77], [1.51, 4.7, 27.76], [-0.29, 5.56, 25.6], [2.52, 6.57, 25.9], [-1.21, 3.74, 35.97], [-0.3, 1.0, 35.98], [-2.13, 1.91, 33.88], [0.62, 2.83, 33.94], [-1.21, 3.74, 31.86], [-0.3, 1.0, 31.86], [-2.13, 1.91, 29.83], [0.61, 2.83, 29.81], [-1.25, 3.75, 27.78], [-0.3, 1.02, 27.78], [-2.12, 1.9, 25.62], [0.54, 2.86, 25.96]], "largest_force_eV_per_A": 0.059}, "run_times": ["structure search with the learned potential PET-MAD and D3 (118 atoms): 118 s on 16 vCPUs (Intel Xeon).", "r²SCAN+rVV10 potentials and edges of a bulk crystal in our DFT code (2 atoms): 3 s on 16 vCPUs (AMD EPYC).", "HSE06 band edges of a bulk crystal in our DFT code (2 atoms): 4 s on 16 vCPUs (AMD EPYC).", "r²SCAN+rVV10 relaxation of a slab in our DFT code, 5 runs (48 to 118 atoms): 15 to 239 s each on 16 vCPUs (AMD EPYC, Intel Xeon).", "r²SCAN+rVV10 single point of a slab in our DFT code, 5 runs (48 to 118 atoms): 17 to 173 s each on 16 vCPUs (AMD EPYC)."]}